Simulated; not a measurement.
{"material": "P4₂/nmc ZrO₂(100) on Pc Ag₂ZnSiO₄(010)", "family": "junctions of semiconductors and insulators", "design": {"substrate": "Ag2ZnSiO4", "film": "ZrO2 P4_2/nmc", "fit": 1}, "method": "One abrupt interface between two stoichiometric slabs in vacuum, at 0 K, with the film strained to the substrate. Indices are on the axes of each space group's standard setting. Each crystal was relaxed beforehand in r²SCAN+rVV10 in VASP. The learned potential PET-MAD ranked its faces and endings, and with D3 chose the arrangement, and but for magnetic metals and some other magnets set the film's thinning and inner displacements and each slab's far face, which DFT holds as they are. r²SCAN+rVV10 in our DFT code (PAW, 480 eV, dipole correction) relaxed up to 6 Å on each side of the interface, and the same atoms of each slab alone, for up to three pairs of endings. The values are those of the pair with the highest work of separation less the cost of its two cuts, which is the potential's less what the bare slabs gain in DFT. Band edges are those of the unstrained bulk crystals in HSE06, plus any spin–orbit shift from r²SCAN in VASP, lined up by the atoms' potentials in each slab's middle, and followed to the interface along any field there.", "check_against_measurements": {"summary": "The valence offsets were compared with published measurements on 103 pairs, whatever face was measured, and the conduction offsets on 40, many of them derived from measured gaps. They were 0.91 and 0.93 eV off (root mean square). Half of the valence offsets were within 0.38 eV, but 19 missed by over 1 eV, and the worst by 3.9 eV. Sorted afterwards, those with a face that is said to be made neutral by a partly filled plane, or with a warning of a field, did no better than predicting no change, and those with a gap of over 6 eV were about 1.2 eV off. The work and the dipole are unchecked. About a fifth of the library was added after this comparison: most of its magnets, ordered alloys and semimetals, every crystal of over 24 atoms, and those with Pr, Nd or a noble gas.", "properties": {"valence offset": {"bar": "missed, with a mean error in a change of 0.92 eV, against a bar of 0.35 and 1.76 for predicting no change", "least_change_taken_as_resolved": "0.95 eV"}, "conduction offset": {"bar": "missed, with a mean error in a change of 0.70 eV, against a bar of 0.35 and 1.42 for predicting no change", "least_change_taken_as_resolved": "0.95 eV"}}}, "warnings": ["Nothing tests how far the two crystals would react in time, or whether this interface could be grown. Other faces, endings or oxygen contents can give very different values."], "substrate": {"formula": "Ag2ZnSiO4", "space_group": "Pc", "lattice_lengths_A": [5.418, 5.459, 8.739], "face": "(010)", "cells_in_the_ending": 1, "outer_planes_before_relaxing": "AgZnO, O at 0.3 Å, AgSiO at 0.8 Å, O at 1.4 Å", "on_the_relaxed_bare_face": "each element's outermost atom lies at a depth of 0.0 Å for O, 0.4 Å for Ag, 0.7 Å for Zn and 0.8 Å for Si", "hse06_gap_eV": 2.18, "r2scan_rvv10_gap_without_spin_orbit_coupling_eV": 0.99, "spin_orbit_coupling_included": true, "bare_ionisation_energy_eV": 6.98, "bare_electron_affinity_eV": 4.8}, "film": {"formula": "ZrO2", "space_group": "P4_2/nmc", "lattice_lengths_A": [3.596, 3.596, 5.201], "face": "(100)", "cells_in_the_ending": 1, "outer_planes_before_relaxing": "ZrO₂, ZrO₂ at 1.8 Å", "on_the_relaxed_bare_face": "each element's outermost atom lies at a depth of 0.0 Å for O and 0.4 Å for Zr", "note": "The lattice lengths are the unstrained crystal's, and the bare levels the strained film's.", "hse06_gap_eV": 5.69, "r2scan_rvv10_gap_without_spin_orbit_coupling_eV": 4.58, "spin_orbit_coupling_included": true, "bare_ionisation_energy_eV": 7.6, "bare_electron_affinity_eV": 1.91}, "fit": "2 cells of ZrO₂(100) on 1 of Ag₂ZnSiO₄(010), with [001] along [100], in 37.6 Å² and 146 atoms; the film is strained by +4.3% and −3.5% in the plane and +0.7% along its normal", "values": {"valence_offset_eV": -0.98, "conduction_offset_eV": 2.53, "work_of_separation_J_per_m2": 1.74, "shortest_distance_across_A": 1.99, "interface_dipole_eV": -0.36, "alignment": "straddling (type I), with the lower conduction edge in Ag₂ZnSiO₄ and the higher valence edge in Ag₂ZnSiO₄"}, "standard_errors": {}, "definitions": {"valence_offset_eV": "The film's valence edge less the substrate's.", "conduction_offset_eV": "The film's conduction edge less the substrate's.", "work_of_separation_J_per_m2": "The energy to part the interface into two relaxed slabs, with the film still strained.", "shortest_distance_across_A": "The shortest distance between an atom of the substrate and one of the film.", "interface_dipole_eV": "How far joining raises the film's levels against the substrate's, from where a common vacuum level puts them."}, "search": ["the learned potential PET-MAD, with D3's dispersion, relaxed 32 placings, and has a work of separation of 1.72 J/m² for this one", "Ag₂ZnSiO₄ ends, before relaxing and in one cell of its face, in AgZnO, O at 0.3 Å, AgSiO at 0.8 Å, O at 1.4 Å", "ZrO₂ ends, before relaxing and in one cell of its face, in ZrO₂, ZrO₂ at 1.8 Å"], "other_endings": [], "bonding": "shortest distance across 1.99 Å (O–Zn, the film's atom first); contacts within 1.17 times their covalent radii and 0.7 Å of both atoms' shortest: O–Zn 2.7 per nm² at 1.99 Å, Zr–O 5.3 per nm² at 2.17–2.20 Å", "structure": {"cell_A": [[5.418, 0.0, 0.0], [-0.117, 6.947, 0.0], [0.0, 0.0, 60.48]], "symbols": "O Zn Ag O O Ag Si O O Si Ag O O Ag Zn O O Zn Ag O O Ag Si O O Si Ag O O Ag Zn O O Zn Ag O O Ag Si O O Si Ag O O Ag Zn O O Zn Ag O O Ag Si O O Si Ag O O Ag Zn O O Zn Ag O O Ag Si O O Si Ag O O Ag Zn O Zr O O Zr O O Zr O O Zr O O Zr O O Zr O O Zr O O Zr O O Zr O O Zr O O Zr O O Zr O O Zr O O Zr O O Zr O O Zr O O Zr O O Zr O O Zr O O Zr O O Zr O O Zr O O", "substrate_atoms": 80, "positions_from_the_learned_potential_A": [[2.25, 6.5, 7.34], [0.16, 3.64, 8.07], [0.22, 0.05, 7.8], [1.98, 3.81, 7.69], [4.33, 5.03, 8.07], [2.63, 1.66, 7.84], [2.71, 5.21, 8.19], [4.94, 2.0, 8.8], [2.27, 5.39, 9.78], [-0.01, 1.7, 10.35], [-0.05, 5.24, 10.51], [1.58, 1.45, 10.46], [4.6, 0.39, 10.89], [2.7, 3.42, 10.88], [2.59, 6.92, 10.94], [5.01, 3.04, 11.21], [2.24, 6.5, 12.82], [-0.03, 3.46, 13.07], [-0.05, 6.92, 13.12], [1.87, 3.85, 13.15], [4.27, 4.94, 13.6], [2.66, 1.72, 13.62], [2.66, 5.18, 13.71], [4.98, 1.95, 14.23], [2.21, 5.43, 15.26], [0.01, 1.7, 15.78], [5.31, 5.2, 15.87], [1.62, 1.47, 15.89], [4.64, 0.38, 16.34], [2.72, 3.45, 16.37], [2.62, 6.93, 16.42], [5.01, 3.03, 16.66], [2.24, 6.5, 18.28], [-0.03, 3.46, 18.53], [-0.05, 6.92, 18.58], [1.87, 3.85, 18.61], [4.27, 4.94, 19.06], [2.66, 1.72, 19.08], [2.66, 5.18, 19.16], [4.98, 1.95, 19.69], [2.21, 5.43, 20.72], [0.01, 1.7, 21.24], [5.31, 5.2, 21.33], [1.62, 1.47, 21.35], [4.64, 0.38, 21.8], [2.72, 3.45, 21.83], [2.62, 6.93, 21.88], [5.01, 3.03, 22.12], [2.24, 6.5, 23.74], [-0.03, 3.46, 23.99], [-0.05, 6.92, 24.04], [1.87, 3.85, 24.07], [4.27, 4.94, 24.52], [2.66, 1.72, 24.54], [2.66, 5.18, 24.62], [4.98, 1.95, 25.15], [2.21, 5.43, 26.18], [0.01, 1.7, 26.7], [5.31, 5.2, 26.79], [1.62, 1.47, 26.81], [4.64, 0.38, 27.26], [2.72, 3.45, 27.29], [2.62, 6.93, 27.33], [5.01, 3.03, 27.58], [2.22, 6.49, 29.19], [-0.01, 3.49, 29.43], [0.07, 0.07, 29.48], [1.89, 3.87, 29.58], [4.28, 4.98, 29.88], [2.65, 1.71, 29.99], [2.68, 5.2, 30.09], [4.96, 2.0, 30.59], [2.35, 5.47, 31.67], [0.02, 1.91, 32.15], [-0.03, 5.57, 31.98], [1.6, 1.48, 32.23], [4.6, 0.69, 32.87], [2.56, 3.52, 32.9], [2.66, 0.01, 32.94], [5.1, 3.38, 32.82], [5.14, 0.49, 52.74], [0.81, 5.71, 53.14], [3.71, 5.7, 53.06], [2.29, 5.71, 51.54], [1.18, 0.49, 51.28], [3.82, 0.5, 51.18], [4.48, 0.46, 49.21], [-0.01, 5.7, 49.25], [2.71, 5.72, 49.4], [1.65, 5.73, 47.53], [0.68, 0.5, 47.52], [3.4, 0.49, 47.52], [4.4, 0.48, 45.72], [-0.04, 5.71, 45.71], [2.65, 5.71, 45.72], [1.65, 5.73, 43.91], [0.68, 0.5, 43.9], [3.4, 0.49, 43.91], [4.4, 0.48, 42.1], [-0.04, 5.71, 42.09], [2.65, 5.71, 42.1], [1.65, 5.73, 40.29], [0.68, 0.5, 40.28], [3.4, 0.49, 40.29], [4.49, 0.46, 38.58], [-0.02, 5.69, 38.56], [2.68, 5.69, 38.44], [2.05, 5.7, 36.38], [1.0, 0.42, 36.63], [3.66, 0.47, 36.69], [4.88, 0.43, 35.04], [0.41, 5.65, 34.71], [3.11, 6.0, 34.59], [5.08, 3.97, 52.74], [0.86, 2.24, 53.14], [3.77, 2.23, 53.06], [2.35, 2.24, 51.54], [1.13, 3.97, 51.28], [3.77, 3.98, 51.18], [4.43, 3.94, 49.21], [0.05, 2.22, 49.25], [2.77, 2.25, 49.4], [1.71, 2.25, 47.53], [0.62, 3.97, 47.52], [3.34, 3.97, 47.52], [4.34, 3.95, 45.72], [0.02, 2.24, 45.71], [2.71, 2.24, 45.72], [1.71, 2.25, 43.91], [0.62, 3.97, 43.9], [3.34, 3.97, 43.91], [4.34, 3.95, 42.1], [0.02, 2.24, 42.09], [2.71, 2.24, 42.1], [1.71, 2.25, 40.29], [0.62, 3.97, 40.28], [3.34, 3.97, 40.29], [4.38, 3.95, 38.54], [0.02, 2.23, 38.5], [2.74, 2.27, 38.44], [2.15, 2.19, 36.43], [0.99, 3.93, 36.53], [3.66, 4.09, 36.57], [4.96, 3.78, 34.95], [0.67, 2.11, 34.87], [3.45, 2.23, 34.84]], "relaxed_positions_A": [[2.25, 6.5, 7.34], [0.16, 3.64, 8.07], [0.22, 0.05, 7.8], [1.98, 3.81, 7.69], [4.33, 5.03, 8.07], [2.63, 1.66, 7.84], [2.71, 5.21, 8.19], [4.94, 2.0, 8.8], [2.27, 5.39, 9.78], [-0.01, 1.7, 10.35], [-0.05, 5.24, 10.51], [1.58, 1.45, 10.46], [4.6, 0.39, 10.89], [2.7, 3.42, 10.88], [2.59, 6.92, 10.94], [5.01, 3.04, 11.21], [2.24, 6.5, 12.82], [-0.03, 3.46, 13.07], [-0.05, 6.92, 13.12], [1.87, 3.85, 13.15], [4.27, 4.94, 13.6], [2.66, 1.72, 13.62], [2.66, 5.18, 13.71], [4.98, 1.95, 14.23], [2.21, 5.43, 15.26], [0.01, 1.7, 15.78], [5.31, 5.2, 15.87], [1.62, 1.47, 15.89], [4.64, 0.38, 16.34], [2.72, 3.45, 16.37], [2.62, 6.93, 16.42], [5.01, 3.03, 16.66], [2.24, 6.5, 18.28], [-0.03, 3.46, 18.53], [-0.05, 6.92, 18.58], [1.87, 3.85, 18.61], [4.27, 4.94, 19.06], [2.66, 1.72, 19.08], [2.66, 5.18, 19.16], [4.98, 1.95, 19.69], [2.21, 5.43, 20.72], [0.01, 1.7, 21.24], [5.31, 5.2, 21.33], [1.62, 1.47, 21.35], [4.64, 0.38, 21.8], [2.72, 3.45, 21.83], [2.62, 6.93, 21.88], [5.01, 3.03, 22.12], [2.24, 6.5, 23.74], [-0.03, 3.46, 23.99], [-0.05, 6.92, 24.04], [1.87, 3.85, 24.07], [4.27, 4.94, 24.52], [2.66, 1.72, 24.54], [2.66, 5.18, 24.62], [4.98, 1.95, 25.15], [2.21, 5.43, 26.18], [0.01, 1.7, 26.7], [5.31, 5.2, 26.79], [1.62, 1.47, 26.81], [4.64, 0.38, 27.26], [2.72, 3.45, 27.29], [2.62, 6.93, 27.33], [5.01, 3.03, 27.58], [2.23, 6.51, 29.2], [-0.01, 3.48, 29.44], [0.07, 0.06, 29.49], [1.89, 3.88, 29.57], [4.29, 4.98, 29.87], [2.65, 1.73, 30.0], [2.69, 5.21, 30.08], [4.96, 1.99, 30.59], [2.35, 5.46, 31.67], [0.03, 1.9, 32.15], [-0.04, 5.57, 31.98], [1.61, 1.48, 32.22], [4.61, 0.68, 32.87], [2.58, 3.52, 32.91], [2.66, 0.01, 32.94], [5.11, 3.37, 32.82], [5.14, 0.49, 52.74], [0.81, 5.71, 53.14], [3.71, 5.7, 53.06], [2.29, 5.71, 51.54], [1.18, 0.49, 51.28], [3.82, 0.5, 51.18], [4.48, 0.46, 49.21], [-0.01, 5.7, 49.25], [2.71, 5.72, 49.4], [1.65, 5.72, 47.53], [0.68, 0.49, 47.52], [3.4, 0.49, 47.53], [4.4, 0.48, 45.72], [-0.04, 5.71, 45.71], [2.65, 5.71, 45.72], [1.65, 5.72, 43.91], [0.68, 0.49, 43.91], [3.4, 0.49, 43.91], [4.4, 0.48, 42.1], [-0.04, 5.71, 42.1], [2.65, 5.71, 42.1], [1.65, 5.72, 40.29], [0.68, 0.49, 40.29], [3.4, 0.49, 40.29], [4.49, 0.46, 38.58], [-0.03, 5.68, 38.55], [2.67, 5.68, 38.44], [2.04, 5.7, 36.38], [0.99, 0.42, 36.63], [3.65, 0.46, 36.68], [4.88, 0.43, 35.04], [0.42, 5.65, 34.71], [3.1, 6.0, 34.58], [5.08, 3.96, 52.74], [0.86, 2.24, 53.14], [3.76, 2.23, 53.06], [2.35, 2.24, 51.54], [1.13, 3.96, 51.28], [3.77, 3.98, 51.18], [4.42, 3.93, 49.21], [0.05, 2.22, 49.25], [2.77, 2.24, 49.4], [1.71, 2.25, 47.53], [0.62, 3.97, 47.52], [3.34, 3.96, 47.53], [4.34, 3.95, 45.72], [0.02, 2.24, 45.71], [2.71, 2.24, 45.72], [1.71, 2.25, 43.91], [0.62, 3.97, 43.91], [3.34, 3.96, 43.91], [4.34, 3.95, 42.1], [0.02, 2.24, 42.1], [2.71, 2.24, 42.1], [1.71, 2.25, 40.29], [0.62, 3.97, 40.29], [3.34, 3.96, 40.29], [4.38, 3.96, 38.54], [0.02, 2.23, 38.5], [2.74, 2.27, 38.43], [2.14, 2.19, 36.43], [0.98, 3.93, 36.54], [3.64, 4.09, 36.56], [4.96, 3.78, 34.95], [0.67, 2.11, 34.86], [3.44, 2.22, 34.82]], "largest_force_eV_per_A": 0.051}, "run_times": ["structure search with the learned potential PET-MAD and D3 (146 atoms): 251 s on 16 vCPUs (Intel Xeon).", "r²SCAN+rVV10 potentials and edges of a bulk crystal in our DFT code, 2 runs (6 to 16 atoms): 4 to 14 s each on 16 vCPUs (AMD EPYC, Intel Xeon).", "HSE06 band edges of a bulk crystal in our DFT code, 2 runs (6 to 16 atoms): 6 to 18 s each on 16 vCPUs (AMD EPYC).", "r²SCAN+rVV10 relaxation of a slab in our DFT code, 3 runs (66 to 146 atoms): 63 to 270 s each on 16 vCPUs (Intel Xeon).", "r²SCAN+rVV10 single point of a slab in our DFT code, 3 runs (66 to 146 atoms): 33 to 240 s each on 16 vCPUs (AMD EPYC, Intel Xeon)."]}